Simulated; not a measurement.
{"property": "local vibrational modes of a defect", "host": "Hf₀.₅Zr₀.₅O₂ in hafnia's polar orthorhombic form, with Hf and Zr in alternate (001) planes", "formula": "HfZrO4", "defect": "Al on a site of Hf paired with N on a site of O", "symbol": "Al_Hf–N_O", "charge": "+3", "space_group_of_the_host": "Pc", "series": ["Local modes of N on a site of O paired with another defect, in Hf₀.₅Zr₀.₅O₂ in hafnia's polar orthorhombic form, with Hf and Zr in alternate (001) planes", "Local modes of Al_Hf–N_O in Hf₀.₅Zr₀.₅O₂ in hafnia's polar orthorhombic form, with Hf and Zr in alternate (001) planes, by charge", "Local modes of Al_Hf–N_O(+3) across hosts"], "method": "Every value is calculated by DFT, and not measured, in the plane-wave PAW program VASP 6.6.1, and is in the meta-GGA r²SCAN unless it's under another method's name. The cell has 96 sites, on the lattice of r²SCAN in our DFT code, with one mean-value k-point, a cutoff of 500 eV and the PAW files Al, Hf_sv_GW, N_GW_new, O_GW_new and Zr_sv_GW. Its charge has a uniform background, and its forces no correction for that. Each run began with a rough one in PBEsol, from neutral atoms, whose mismatch in charge can set off a BRMIX warning there. The form and spin that it starts from were the lowest at this charge in HSE06, in a search of many sites, shapes and spins in our DFT code, on an earlier build, in which this charge is stable for some Fermi levels. That leaves out states whose carrier spreads into the host's bands. Such a search misses a lower form in about 4% of cases. r²SCAN relaxed that start, and moved each light atom (N#1 and Al#2) by ±0.02 Å along three axes. The other force constants began as the perfect supercell's in r²SCAN, with guessed springs for new bonds. Those that a local mode needs were then calculated, by further moves along it, until at least 95% of it lay along calculated moves. That analysis is by our own code. To compare methods, the screened hybrid HSE06 and the GGAs PBEsol and RPBE were each set to relax the defect in that cell, and to move it there along the highest of those modes, up to three (only the highest of a degenerate set), allowing for a small change in their shape. All keep that one lattice. Each method's own would change its values. There is no dispersion term, spin–orbit coupling, temperature or zero-point expansion of the lattice.", "lab_check": "For modes of heavier atoms, r²SCAN passed a check against 45 measured lines in semiconductors, with none in an oxide. It found no mode for one. Its harmonic values of the rest were 2.0% off on average and 9% at worst, and its changes between defects in one host were 8% off, with the right sign in 269 of the 270 that were over 3%. HSE06 was about 2% off, and PBEsol and RPBE 3 to 4% too low. Over both H and heavier atoms, 45 isotope shifts were 4.6% off. Most of the measured lines were read in abstracts, reviews and tables, and no mode in a gap of the host's bands was among them.", "known_error": "In 95 defects in oxides, nitrides and other crystals with wide gaps, a cell of about twice this size changed local modes by 0.5% on average and 2.6% at most, but for one that relaxed otherwise. A 2×2×2 k-mesh changed those of about 120 defects by 0.2% on average and 3% at most. Harder PAW files at 950 eV changed 115 defects' modes by 0.5% on average and 7% at most. Moving every atom changed three defects' by at most 0.2%. A mode near a band's edge can count as local in one cell and not in another, and one can be missed if it's weakly localised, above all in a gap, or if it lies mostly on a displaced neighbour. Under 1,000 cm⁻¹ HSE06's values, which come from its forces, are now and then rough. ", "definitions": "A local mode here lies outside the perfect crystal's phonon bands (over 1% above their top, or in a gap and 2.5% clear of them), and has at least 30% of its kinetic energy on the light atoms and their neighbours. The defect's other atoms may have modes of their own, which are given apart, and only where they were calculated and lie over 2% above the bands. The point group is that of the atoms within about 3 Å of the defect, to 0.05 Å. Modes that it makes degenerate are given as one, at their mean, since the cell's shape and its k-points can split them, and can lower the point group too. Wavenumbers are harmonic unless they're called anharmonic, and are for each element's commonest isotope. Whether a mode shows in infrared absorption or Raman scattering isn't calculated. A light atom's force constants and own wavenumbers are with every other atom held, along its three principal axes, and aren't lines of a spectrum. Its quartiles are those of the wavenumbers among which its kinetic energy along that axis is shared once all atoms move. Inside the host's bands these are rough, since they rest mostly on the perfect crystal's force constants, and are no sharp lines. A small v is a vacancy.", "structure_in_r²SCAN": {"shape": "One N lies between the sites, with 2 O at 1.34 to 1.35 Å and 1 Al at 1.95 Å. One Al lies 0.99 Å from a 7-fold site of Hf, with 4 O at 1.80 to 1.89 Å, 1 N at 1.95 Å, 1 Hf at 2.92 Å and 1 Zr at 2.93 Å. A 3-fold site of O is empty, 1.83 Å from the N and 2.84 Å from the Al. Those two atoms are 1.95 Å apart.", "point_group": "C1", "atoms_Å": {"N#1": "0.000 0.000 0.000", "Al#2": "-0.614 -1.835 -0.239", "O#3": "1.134 0.236 -0.672", "O#4": "0.140 0.260 1.320", "O#5": "-1.841 -1.922 1.068", "O#6": "0.631 -2.278 -1.487", "O#7": "-2.026 -1.860 -1.451", "O#8": "0.714 -2.295 1.026", "Hf#9": "-3.175 -3.234 -0.167", "Zr#10": "-0.787 -3.226 -2.810"}, "largest_force_left_eV/Å": 0.006}, "electrons_in_r²SCAN": {"net_spin_μB": 1, "moments_in_the_atoms'_spheres_μB": {"N#1": 0.46, "O#3": 0.19, "O#4": 0.11}, "least_gap_within_one_spin_at_the_k_point_eV": 2.5, "energies_of_other_net_spins_above_it_unrelaxed_eV": {"3 μB": 4.58}}, "top_of_the_host's_phonon_bands_in_r²SCAN": "784 cm⁻¹, from the force constants of a perfect cell of 144 sites. Those lack the long-range field of the longest longitudinal optical waves, which may lie higher, or in a gap. Without that field a gap among the optical bands can also close, and a mode in it then isn't listed.", "local_modes": [{"r²SCAN_wavenumber_cm⁻¹": 1171, "degeneracy": 1, "lies": "49% above the host's phonon bands", "shares_of_its_kinetic_energy": {"N#1": 0.58, "O#3": 0.26, "O#4": 0.15}, "moves_for_a_longest_of_1": {"N#1": "-0.84 -0.47 -0.28", "Al#2": "0.02 0.08 0.01", "O#3": "0.57 0.22 -0.17", "O#4": "0.15 0.14 0.42"}, "changes_of_bonds_with_those_moves": {"N#1–O#3": 1.25, "N#1–O#4": 0.91, "N#1–Al#2": -0.82}, "isotopes_in_r²SCAN": [{"change": "¹⁵N in place of ¹⁴N at N#1", "wavenumber_cm⁻¹": 1148, "shift_cm⁻¹": -22.6}], "by_method_cm⁻¹": {"r²SCAN": 1171, "HSE06": 1247, "PBEsol": 1148, "RPBE": 1122}, "methods'_range_as_%_of_their_mean": 10.7}, {"r²SCAN_wavenumber_cm⁻¹": 951, "degeneracy": 1, "lies": "21% above the host's phonon bands", "motion": "N#1 moves to and fro between O#3 and O#4, lengthening one distance as it shortens the other: an asymmetric stretch.", "shares_of_its_kinetic_energy": {"N#1": 0.6, "O#4": 0.21, "O#3": 0.14}, "moves_for_a_longest_of_1": {"N#1": "0.34 -0.09 -0.94", "Al#2": "0.03 0.01 -0.05", "O#3": "-0.36 -0.08 0.26", "O#4": "0.06 0.16 0.53"}, "changes_of_bonds_with_those_moves": {"N#1–O#3": -1.2, "N#1–O#4": 1.45, "N#1–Al#2": -0.1}, "isotopes_in_r²SCAN": [{"change": "¹⁵N in place of ¹⁴N at N#1", "wavenumber_cm⁻¹": 933, "shift_cm⁻¹": -18.9}], "by_method_cm⁻¹": {"r²SCAN": 951, "HSE06": 1059, "PBEsol": 961, "RPBE": 917}, "methods'_range_as_%_of_their_mean": 14.7}], "light_atoms_in_r²SCAN": [{"atom": "N#1", "neighbours_Å": {"O#3": 1.339, "O#4": 1.352, "Al#2": 1.949}, "principal_axes": [{"axis": "0.81 0.51 0.30", "force_constant_eV/Å²": 46.1, "own_wavenumber_cm⁻¹": 946, "quartiles_cm⁻¹": [510, 1170, 1170]}, {"axis": "-0.38 0.07 0.92", "force_constant_eV/Å²": 30.0, "own_wavenumber_cm⁻¹": 763, "quartiles_cm⁻¹": [270, 950, 950]}, {"axis": "0.45 -0.86 0.25", "force_constant_eV/Å²": 8.82, "own_wavenumber_cm⁻¹": 414, "quartiles_cm⁻¹": [310, 420, 490]}]}, {"atom": "Al#2", "neighbours_Å": {"O#5": 1.795, "O#6": 1.817, "O#7": 1.861, "O#8": 1.892, "N#1": 1.949, "Hf#9": 2.919, "Zr#10": 2.929}, "principal_axes": [{"axis": "-0.70 -0.03 0.72", "force_constant_eV/Å²": 31.6, "own_wavenumber_cm⁻¹": 564, "quartiles_cm⁻¹": [370, 540, 720]}, {"axis": "-0.69 -0.23 -0.68", "force_constant_eV/Å²": 22.0, "own_wavenumber_cm⁻¹": 471, "quartiles_cm⁻¹": [380, 450, 540]}, {"axis": "-0.18 0.97 -0.14", "force_constant_eV/Å²": 14.1, "own_wavenumber_cm⁻¹": 376, "quartiles_cm⁻¹": [180, 310, 450]}]}], "bonds_by_method_Å": {"mean from N#1 to O#3 and O#4": {"r²SCAN": 1.346, "HSE06": 1.328, "PBEsol": 1.345, "RPBE": 1.357}, "mean from Al#2 to O#5, O#6 and O#7": {"r²SCAN": 1.824, "HSE06": 1.825, "PBEsol": 1.836, "RPBE": 1.833}}, "host_crystal": {"primitive_cell_Å": ["0.0000 5.0511 0.0000", "-0.0077 0.0000 5.0781", "5.2654 0.0000 -0.0080"], "supercell_matrices": {"96 sites": [[0, 0, 2], [1, 2, 0], [-2, 0, 1]]}}, "run_times": ["r²SCAN relaxation, force constants and local modes, in VASP, in the small cell (96 atoms): 7,149 s on 32 vCPUs (Intel Xeon).", "HSE06 relaxation and displacements, in VASP, in the small cell (96 atoms): 20,601 s on 32 vCPUs (AMD EPYC).", "PBEsol relaxation and displacements, in VASP, in the small cell (96 atoms): 2,403 s on 16 vCPUs (AMD EPYC).", "RPBE relaxation and displacements, in VASP, in the small cell (96 atoms): 2,829 s on 16 vCPUs (Intel Xeon).", "r²SCAN single point at another spin, in VASP, in the small cell (96 atoms): 439 s on 16 vCPUs (Intel Xeon)."]}